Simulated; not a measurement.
{"series": "The dislocations of GaSb, each in its lowest form found", "what_changes": "the dislocation", "about": "These values are gathered from the members' own records, and the series may have further members that aren't given here. A pair of members is compared in the methods that have both. The methods disagree on it if two put it in opposite orders, each by more than any stated margin, and it's otherwise too close to tell if one is within that margin. Signs are counted likewise. A percentage is null where the mean size is within the margin. Agreement between methods doesn't show that they're right.", "quantities": [{"quantity": "the excess energy in that array, in eV for each Å of line", "methods_and_checks": ["Plane-wave PAW DFT, on periodic arrays of dislocations 1 to 4 nm apart. r²SCAN relaxed the structures, and the other methods are single points. This kind of calculation missed its check against measurements. Only 4 of 11 HSE06 level depths were within a factor of 1.5 (median error 61%), and those of partials in CdTe, ZnSe and GaN, which charge each other in these cells, were 680–850% too deep. r²SCAN matched 9 of 11 imaged forms, no better than guessing, missing AlN's edge and GaN's mixed core. Two spacings in CdTe were 1% and 11% too wide. Energies and bond lengths are unchecked."], "members": [{"member": "30° Shockley partial", "r²SCAN": 0.316, "HSE06": 0.315, "dielectric-dependent r²SCAN hybrid": 0.326}, {"member": "90° Shockley partial", "r²SCAN": 0.424, "HSE06": 0.43, "dielectric-dependent r²SCAN hybrid": 0.436}, {"member": "Frank partial of interstitial type", "note": "In r²SCAN this cell has little or no gap, so its energy and structure may depend on the few k-points along the line, and a hybrid's gap or moments there can be false. The DFT code warned of gap_may_close in the dielectric-dependent r²SCAN hybrid.", "r²SCAN": 0.836, "HSE06": 0.856, "dielectric-dependent r²SCAN hybrid": 0.869}, {"member": "Frank partial of vacancy type", "note": "A core is split or spread over 11 Å, so its parts lie nearer to the other dislocation than its middle does, and its energy depends on this cell more than a compact one's.", "r²SCAN": 0.697, "HSE06": 0.699, "dielectric-dependent r²SCAN hybrid": 0.718}, {"member": "perfect screw dislocation", "note": "A core is split or spread over 9 Å, so its parts lie nearer to the other dislocation than its middle does, and its energy depends on this cell more than a compact one's. The lowest form here is split into two 30° partials, side by side. ", "r²SCAN": 0.597, "HSE06": 0.6, "dielectric-dependent r²SCAN hybrid": 0.618}, {"member": "perfect 60° dislocation", "r²SCAN": 0.763, "HSE06": 0.775, "dielectric-dependent r²SCAN hybrid": 0.786}, {"member": "Lomer edge dislocation", "note": "In r²SCAN this cell has little or no gap, so its energy and structure may depend on the few k-points along the line, and a hybrid's gap or moments there can be false. The DFT code warned of gap_may_close in HSE06 and the dielectric-dependent r²SCAN hybrid. So whatever happens over about 5 Å from a core may owe more to the cell than to a lone dislocation.", "r²SCAN": 0.834, "HSE06": 0.848, "dielectric-dependent r²SCAN hybrid": 0.861}], "agreement": {"margin": 0.005, "all methods": {"on_each_member's_sign": {"agree": 7, "disagree": 0}, "on_each_pair's_order": {"agree": 20, "disagree": 0, "too_close_to_tell": 1}}, "HSE06 against r²SCAN": {"on_each_member's_sign": {"agree": 7, "disagree": 0}, "on_each_pair's_order": {"agree": 20, "disagree": 0, "too_close_to_tell": 1}, "mean_difference": 0.008, "mean_absolute_difference_as_percent_of_the_mean_size": 1.3, "mean_absolute_difference_in_changes_between_members_as_percent_of_their_mean_size": 3.8}, "dielectric-dependent r²SCAN hybrid against r²SCAN": {"on_each_member's_sign": {"agree": 7, "disagree": 0}, "on_each_pair's_order": {"agree": 20, "disagree": 0, "too_close_to_tell": 1}, "mean_difference": 0.021, "mean_absolute_difference_as_percent_of_the_mean_size": 3.3, "mean_absolute_difference_in_changes_between_members_as_percent_of_their_mean_size": 4.0}}}, {"quantity": "how far the array's Kohn–Sham gap lies below the crystal's, in eV", "methods_and_checks": ["Plane-wave PAW DFT, on periodic arrays of dislocations 1 to 4 nm apart. r²SCAN relaxed the structures, and the other methods are single points. This kind of calculation missed its check against measurements. Only 4 of 11 HSE06 level depths were within a factor of 1.5 (median error 61%), and those of partials in CdTe, ZnSe and GaN, which charge each other in these cells, were 680–850% too deep. r²SCAN matched 9 of 11 imaged forms, no better than guessing, missing AlN's edge and GaN's mixed core. Two spacings in CdTe were 1% and 11% too wide. Energies and bond lengths are unchecked."], "members": [{"member": "30° Shockley partial", "r²SCAN": 0.14, "HSE06": 0.19, "dielectric-dependent r²SCAN hybrid": 0.18}, {"member": "90° Shockley partial", "r²SCAN": 0.12, "HSE06": 0.19, "dielectric-dependent r²SCAN hybrid": 0.17}, {"member": "Frank partial of interstitial type", "note": "In r²SCAN this cell has little or no gap, so its energy and structure may depend on the few k-points along the line, and a hybrid's gap or moments there can be false. The DFT code warned of gap_may_close in the dielectric-dependent r²SCAN hybrid.", "r²SCAN": 0.39, "HSE06": 0.78, "dielectric-dependent r²SCAN hybrid": 0.52}, {"member": "Frank partial of vacancy type", "note": "A core is split or spread over 11 Å, so its parts lie nearer to the other dislocation than its middle does, and its energy depends on this cell more than a compact one's.", "r²SCAN": 0.1, "HSE06": 0.18, "dielectric-dependent r²SCAN hybrid": 0.16}, {"member": "perfect screw dislocation", "note": "A core is split or spread over 9 Å, so its parts lie nearer to the other dislocation than its middle does, and its energy depends on this cell more than a compact one's. The lowest form here is split into two 30° partials, side by side. ", "r²SCAN": 0.16, "HSE06": 0.25, "dielectric-dependent r²SCAN hybrid": 0.22}, {"member": "perfect 60° dislocation", "r²SCAN": 0.26, "HSE06": 0.38, "dielectric-dependent r²SCAN hybrid": 0.34}, {"member": "Lomer edge dislocation", "note": "In r²SCAN this cell has little or no gap, so its energy and structure may depend on the few k-points along the line, and a hybrid's gap or moments there can be false. The DFT code warned of gap_may_close in HSE06 and the dielectric-dependent r²SCAN hybrid. So whatever happens over about 5 Å from a core may owe more to the cell than to a lone dislocation.", "r²SCAN": 0.42, "HSE06": 0.68, "dielectric-dependent r²SCAN hybrid": 0.55}], "agreement": {"margin": 0.03, "all methods": {"on_each_member's_sign": {"agree": 7, "disagree": 0}, "on_each_pair's_order": {"agree": 16, "disagree": 0, "too_close_to_tell": 5}}, "HSE06 against r²SCAN": {"on_each_member's_sign": {"agree": 7, "disagree": 0}, "on_each_pair's_order": {"agree": 16, "disagree": 0, "too_close_to_tell": 5}, "mean_difference": 0.151, "mean_absolute_difference_as_percent_of_the_mean_size": 66.7, "mean_absolute_difference_in_changes_between_members_as_percent_of_their_mean_size": 88.9}, "dielectric-dependent r²SCAN hybrid against r²SCAN": {"on_each_member's_sign": {"agree": 7, "disagree": 0}, "on_each_pair's_order": {"agree": 16, "disagree": 0, "too_close_to_tell": 5}, "mean_difference": 0.0786, "mean_absolute_difference_as_percent_of_the_mean_size": 34.6, "mean_absolute_difference_in_changes_between_members_as_percent_of_their_mean_size": 27.8}}}]}